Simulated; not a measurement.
{"formula": "Cs3TcN3", "space_group": "C2/m", "property": "orbital make-up of the electronic states", "method": {"name": "r²SCAN+rVV10, with Löwdin's projections of the states", "program": "our DFT code", "known_error": "In our tests on 61 crystals, our DFT code and VASP agreed within 0.05 eV on a centre and 1 point on a share nine times in ten, but another choice of orbitals often changes a share by 10 to 60% of itself, and typically moves a centre by 0.1 eV, or by 0.3 for an early metal's d and 0.7 for a metal's p."}, "notes": ["Our DFT code projects the states on free atoms' orbitals, made orthogonal by Löwdin's method, and our own script averages over energy, so counts and shares are approximate.", "A shell's centre is the mean energy of the middle 80% of its filled states, over all its element's atoms, and its marks are the means around their 10% and 90% points. Its count includes its share of the bonds, so a formally empty shell has one too.", "What a shell has below the lowest energy that is counted, as in the 2s bands of N, O and F, is left out, so its count can be short.", "Energies are from the valence-band top, and states are counted down to −12 eV, or −17 for Cs 5p. A shell may have gaps between its marks, so its centre is a mean and needn't be a level. Weight in a distant band can pull a mark far out, and the centre too.", "The shares of the highest filled and the lowest empty state are means over any states that are degenerate with them. Those within 0.3 eV can differ, since a flatter band nearby can outweigh that state.", "The empty d shell of Cs isn't projected on, so the other atoms' shares take in part of that weight.", "These states are calculated without spin–orbit coupling, which would split Cs 5p."], "caution": "Some of these results are doubtful; see the notes after them.", "values": {"filled_shells": {"Cs 5p": {"electrons_per_atom": 5.9, "centre_eV": -9.85, "lower_mark_eV": -10.7, "upper_mark_eV": -9.1}, "Tc 4d": {"electrons_per_atom": 4.9, "centre_eV": -4.37, "lower_mark_eV": -5.4, "upper_mark_eV": -1.8}, "N 2p": {"electrons_per_atom": 4.2, "centre_eV": -2.91, "lower_mark_eV": -5.0, "upper_mark_eV": -1.4}}, "shares_within_0.3_eV_of_the_valence_band_top_percent": {"Tc 4d": 49, "N 2p": 30, "the rest": 21}, "shares_within_0.3_eV_of_the_conduction_band_bottom_percent": {"Tc 4d": 30, "N 2p": 26, "the rest": 43}, "shares_of_the_highest_filled_state_percent": {"Tc 4d": 49, "N 2p": 32, "the rest": 20}, "shares_of_the_lowest_empty_state_percent": {"N 2p": 10, "Tc 4d": 10, "the rest": 80}}, "structure": {"cell": {"a": 8.061, "b": 12.438, "c": 7.009, "beta": 104.36}, "sites": [["Cs", "4g", 0, 0.1764, 0], ["Cs", "4h", 0, 0.2701, 0.5], ["Cs", "4i", 0.3761, 0, 0.1673], ["Tc", "4i", 0.1551, 0, 0.6321], ["N", "4i", 0.0798, 0, 0.3383], ["N", "8j", 0.2348, 0.3829, 0.2612]], "relaxed_in": "r²SCAN+rVV10", "starting_structure": "a guess, made by putting other elements into another crystal's structure, and relaxing or resizing it with learned potentials"}, "ground_state": {"method": "r²SCAN+rVV10", "program": "our DFT code", "energy_above_hull_meV_per_atom": 0, "magnetic_order": "none"}, "notes_on_the_results": {"notes": ["The highest energy at which Cs 5p holds most of the states is −8.90 eV, and the next band begins 3.40 eV above that.", "The rest of the states lies in shells that aren't named, such as most elements' outer s, or in no orbital, as between the atoms. At the conduction-band bottom it is so large that the named shells are a poor description. Most metals' empty p shells aren't projected on, so their neighbours' counts and shares take in part of that weight.", "The remaining notes are on the crystal's structure and ground state.", "At its size, the gap in r²SCAN+rVV10 is typically 20 to 40% too narrow, by our tests, and can be under half the real one."]}, "run_times": {"this_property": ["Our DFT code, r²SCAN+rVV10 single point with density of states (14 atoms, 4×4×4 k-mesh, 648-point k-mesh for the density of states): 65 s on 16 vCPUs (Intel Xeon)."]}}